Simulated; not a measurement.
{"series": "Wet etching by OH⁻ with N(CH₃)₄⁺, with 3 further water molecules: Si–OSiH₃, with F or CH₃ on the centre", "what_changes": "the number of CH₃ groups on the centre", "about": "These values are gathered from the members' own records, and the series may have further members that aren't given here. A pair of members is compared in the methods that have both. The methods disagree on it if two put it in opposite orders, each by more than any stated margin, and it's otherwise too close to tell if one is within that margin. Signs are counted likewise. A percentage is null where the mean size is within the margin. Agreement between methods doesn't show that they're right.", "quantities": [{"quantity": "the free-energy barrier at 25 °C, in kJ/mol, as the largest rise from the separate reactants, their complex or an intermediate", "methods_and_checks": ["Each cluster is a free molecule, whose name gives the bond that breaks after a dash, or as atoms 1 and 2 of its SMILES, and one step's rate isn't a film's etch rate. The functionals' values are def2-TZVPD single points by PySCF 2.15.1, in SMD water unless another continuum is named, on B3LYP-D4's structures, which a learned potential proposed, and with B3LYP-D4's vibrations. Any CCSD(T) is Psi4 1.11's DLPNO, with MP2's correction to the basis limit and ωB97M-V's solvation. The separate reactants are the cluster alone, and the etchant with its waters, each at 1 mol/L but for water, which is pure. Every method's barrier is along the path whose top is the lowest found by ωB97M-V, though it may start from a minimum beside that path, and every method's highest free energy is on that same path, which needn't be the lowest by the other methods. These calculations missed their check against measurements. ωB97M-V's barriers are 13 kJ/mol (17%) off on average for molecules in water, and order 49 of 53 clearly different pairs rightly, but its differences are about as far off as the measured ones are large. Against films' etch rates it's 27 kJ/mol (30%) off for Si, Ge and their compounds, and 44 (54%) too low for metals' oxides. It orders only 24 of 35 clear pairs of films rightly, and wrongly makes nitride faster than silica in dilute HF, and Ge slower than Si in H₂O₂.", "Water's own path also runs in such a bath, so a barrier above water's doesn't mean that this etchant slows the step.", "The etchant's parts start together, and the cost of bringing them together from a dilute bath is left out."], "members": [{"member": "SiF₃–OSiH₃", "note": "Associative. Its zero leaves out the coming together of C₄H₁₂N⁺ and OH⁻ from a dilute bath, whose free energy is +6 kJ/mol by ωB97M-V at 1 mol/L, from three waters round each.", "ωB97M-V": 71.8, "PBE0-D3(BJ)": 68.9, "r²SCAN-D4": 60.1, "LC-ωPBE-D3(BJ)": 68.0, "ωB97M-V in C-PCM": 71.3}, {"member": "Si(CH₃)₃–OSiH₃", "note": "Associative. Its zero leaves out the coming together of C₄H₁₂N⁺ and OH⁻ from a dilute bath, whose free energy is +6 kJ/mol by ωB97M-V at 1 mol/L, from three waters round each.", "ωB97M-V": 68.4, "PBE0-D3(BJ)": 74.0, "r²SCAN-D4": 71.5, "LC-ωPBE-D3(BJ)": 75.2, "ωB97M-V in C-PCM": 61.5}], "agreement": {"margin": 4.0, "all methods": {"on_each_member's_sign": {"agree": 2, "disagree": 0}, "on_each_pair's_order": {"agree": 0, "disagree": 1}}, "PBE0-D3(BJ) against ωB97M-V": {"on_each_member's_sign": {"agree": 2, "disagree": 0}, "on_each_pair's_order": {"agree": 0, "disagree": 0, "too_close_to_tell": 1}, "mean_difference": 1.35, "mean_absolute_difference_as_percent_of_the_mean_size": 6.1, "mean_absolute_difference_in_changes_between_members_as_percent_of_their_mean_size": null}, "r²SCAN-D4 against ωB97M-V": {"on_each_member's_sign": {"agree": 2, "disagree": 0}, "on_each_pair's_order": {"agree": 0, "disagree": 0, "too_close_to_tell": 1}, "mean_difference": -4.3, "mean_absolute_difference_as_percent_of_the_mean_size": 10.6, "mean_absolute_difference_in_changes_between_members_as_percent_of_their_mean_size": null}, "LC-ωPBE-D3(BJ) against ωB97M-V": {"on_each_member's_sign": {"agree": 2, "disagree": 0}, "on_each_pair's_order": {"agree": 0, "disagree": 0, "too_close_to_tell": 1}, "mean_difference": 1.5, "mean_absolute_difference_as_percent_of_the_mean_size": 7.6, "mean_absolute_difference_in_changes_between_members_as_percent_of_their_mean_size": null}, "ωB97M-V in C-PCM against ωB97M-V": {"on_each_member's_sign": {"agree": 2, "disagree": 0}, "on_each_pair's_order": {"agree": 0, "disagree": 0, "too_close_to_tell": 1}, "mean_difference": -3.7, "mean_absolute_difference_as_percent_of_the_mean_size": 5.3, "mean_absolute_difference_in_changes_between_members_as_percent_of_their_mean_size": null}}}, {"quantity": "the path's highest free energy above the separate reactants at 25 °C, in kJ/mol", "methods_and_checks": ["Each cluster is a free molecule, whose name gives the bond that breaks after a dash, or as atoms 1 and 2 of its SMILES, and one step's rate isn't a film's etch rate. The functionals' values are def2-TZVPD single points by PySCF 2.15.1, in SMD water unless another continuum is named, on B3LYP-D4's structures, which a learned potential proposed, and with B3LYP-D4's vibrations. Any CCSD(T) is Psi4 1.11's DLPNO, with MP2's correction to the basis limit and ωB97M-V's solvation. The separate reactants are the cluster alone, and the etchant with its waters, each at 1 mol/L but for water, which is pure. Every method's barrier is along the path whose top is the lowest found by ωB97M-V, though it may start from a minimum beside that path, and every method's highest free energy is on that same path, which needn't be the lowest by the other methods. These calculations missed their check against measurements. ωB97M-V's barriers are 13 kJ/mol (17%) off on average for molecules in water, and order 49 of 53 clearly different pairs rightly, but its differences are about as far off as the measured ones are large. Against films' etch rates it's 27 kJ/mol (30%) off for Si, Ge and their compounds, and 44 (54%) too low for metals' oxides. It orders only 24 of 35 clear pairs of films rightly, and wrongly makes nitride faster than silica in dilute HF, and Ge slower than Si in H₂O₂.", "Water's own path also runs in such a bath, so a barrier above water's doesn't mean that this etchant slows the step.", "The etchant's parts start together, and the cost of bringing them together from a dilute bath is left out."], "members": [{"member": "SiF₃–OSiH₃", "ωB97M-V": 30.2, "PBE0-D3(BJ)": 30.6, "r²SCAN-D4": 28.1, "LC-ωPBE-D3(BJ)": 31.3, "ωB97M-V in C-PCM": 37.4}, {"member": "Si(CH₃)₃–OSiH₃", "ωB97M-V": 68.4, "PBE0-D3(BJ)": 74.0, "r²SCAN-D4": 71.5, "LC-ωPBE-D3(BJ)": 75.2, "ωB97M-V in C-PCM": 61.5}], "agreement": {"margin": 4.0, "all methods": {"on_each_member's_sign": {"agree": 2, "disagree": 0}, "on_each_pair's_order": {"agree": 1, "disagree": 0}}, "PBE0-D3(BJ) against ωB97M-V": {"on_each_member's_sign": {"agree": 2, "disagree": 0}, "on_each_pair's_order": {"agree": 1, "disagree": 0}, "mean_difference": 3.0, "mean_absolute_difference_as_percent_of_the_mean_size": 6.1, "mean_absolute_difference_in_changes_between_members_as_percent_of_their_mean_size": 13.6}, "r²SCAN-D4 against ωB97M-V": {"on_each_member's_sign": {"agree": 2, "disagree": 0}, "on_each_pair's_order": {"agree": 1, "disagree": 0}, "mean_difference": 0.5, "mean_absolute_difference_as_percent_of_the_mean_size": 5.3, "mean_absolute_difference_in_changes_between_members_as_percent_of_their_mean_size": 13.6}, "LC-ωPBE-D3(BJ) against ωB97M-V": {"on_each_member's_sign": {"agree": 2, "disagree": 0}, "on_each_pair's_order": {"agree": 1, "disagree": 0}, "mean_difference": 3.95, "mean_absolute_difference_as_percent_of_the_mean_size": 8.0, "mean_absolute_difference_in_changes_between_members_as_percent_of_their_mean_size": 14.9}, "ωB97M-V in C-PCM against ωB97M-V": {"on_each_member's_sign": {"agree": 2, "disagree": 0}, "on_each_pair's_order": {"agree": 1, "disagree": 0}, "mean_difference": 0.15, "mean_absolute_difference_as_percent_of_the_mean_size": 14.3, "mean_absolute_difference_in_changes_between_members_as_percent_of_their_mean_size": 36.9}}}]}